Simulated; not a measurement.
{"property": "nucleation of a metal on a surface: a small cluster, flat against heaped", "metal": "Cu", "atoms": 3, "substrate": "Ru(0001)", "series": ["Cu clusters on Ru(0001), by the number of atoms", "Clusters of 3 atoms on Ru(0001), by the metal", "Clusters of 3 Cu atoms, by the substrate"], "slab": "The slab was cut from the bulk crystal, and its lowest 32 atoms are held. Its cell has 64 atoms.", "method": "Plane-wave PAW DFT, with a dipole correction, a 3×3 k-mesh and 0.15 eV of Gaussian smearing, from which the energies are extrapolated to none. r²SCAN+rVV10 (cutoff 450 eV) chose the structures. RPBE (420 eV) and PBEsol (420 eV) relaxed those again wherever they give a value, with no wider search. Each of these has its own lattice constant, with r²SCAN+rVV10's c/a. In the DFT code each final energy had a search for lower electronic states with collinear spins, which doesn't try every magnetic order. There is no spin–orbit, zero-point or thermal term, and no vibrations were calculated. The free atom is in each method's lowest state, which needn't be the real atom's.", "search": "The learned potentials PET-MAD-S v1.6.0 and PET-OMat-S v1.0.0 (with D3) relaxed 200 random, grown and altered starts, and any that split or came within 4.3 Å of its periodic image was dropped. r²SCAN+rVV10 at 450 eV on a 2×2 k-mesh shifted off Γ began to relax 9 of their low structures, and went on with 5, of which 3 had the full settings. A potential also chose some of the relaxations' steps, but every structure here ends on DFT's own forces (at most 0.06 eV/Å, or 0.08 in the other relaxed methods).", "definitions": "A cluster is heaped if an atom sits on top of others, or stands over 1.2 Å above one and clearly further from the slab, so an upright one counts. Any other is called flat, and can be tilted, puckered or even three-dimensional. Either may be a saddle. One under which a bond of the slab has parted counts apart, as reacted. Reactions, alloying and defects weren't searched for. But for their difference, the energies are of the lower of flat and heaped, and a positive binding is a gain.", "known_errors": "This method missed our own marks against measurements. In r²SCAN+rVV10, dimers' binding on metals had a median error of 47% (0.09 eV; always guessing the measured median gives 34%), too strong in 6 of 14, with the right sign in 10 of 11 changes over 0.1 eV. Lone atoms' binding, nearly all on metals, had a median error of 26% (0.53 eV; always guessing the measured median gives 15%), too strong in 21 of 26, with the right sign in 48 of 62 changes over 0.1 eV. Whether the flat cluster of six is the lower gave the observed wetting in 50 of 59 pairs, and wrongly said 'wets' in 9 and 'does not wet' in 0, while guessing that metals alone are wetted gets 50. No nitride, silica or passivated face was among these. A search of twice the effort from another seed, on 25 random pairs of this sort, ended over 0.1 eV lower for 8 of 129 structures and as much higher for 1 (by at most 1.2 eV, or 11% of that one's binding against free atoms). It found 6 forms that the first hadn't, and missed 3. With a denser mesh (and a metal one layer thicker) or a wider sheet, the binding per atom of 12 clusters of four against free atoms moved by at most 0.09 eV (2%). Heaped less flat moved by at most 0.11 eV (10% of its mean size), but for one case whose new search missed the lowest heap, by 2.0 eV.", "doubts": ["Some of these results are doubtful; see the notes after them."], "energies_eV": {"heaped less flat, for the whole cluster (positive if flat is lower)": {"r²SCAN+rVV10": 1.7, "RPBE": 1.25, "PBEsol": 1.68}, "binding per atom, against lone adatoms": {"r²SCAN+rVV10": 0.21, "RPBE": 0.14, "PBEsol": 0.21}, "binding of the last atom, against a lone adatom": {"r²SCAN+rVV10": 0.44, "RPBE": 0.28, "PBEsol": 0.42}, "energy per atom over the bulk metal": {"r²SCAN+rVV10": 0.28, "RPBE": 0.11, "PBEsol": 0.25}, "binding per atom, against free atoms": {"r²SCAN+rVV10": 3.86, "RPBE": 2.93, "PBEsol": 3.83}}, "agreement_on_the_sign": {"heaped less flat, for the whole cluster (positive if flat is lower)": "all 3 methods agree", "binding per atom, against lone adatoms": "all 3 methods agree"}, "structures_in_r²SCAN+rVV10": {"surface_cell_ang": [[10.79, 0.0], [5.39, 9.34]], "flat": {"shape": "planar", "raised_atoms": 0, "distances_between_neighbours_ang": [2.5, 2.5, 2.5], "each_atom's_nearest_in_the_slab_ang": ["Ru 2.51, Ru 2.51, Ru 2.60", "Ru 2.51, Ru 2.51, Ru 2.60", "Ru 2.51, Ru 2.51, Ru 2.60"], "heights_over_the_clean_slab's_highest_atom_but_H_ang": [1.98, 1.98, 1.98], "largest_move_of_a_slab_atom_but_H_ang": 0.05, "bader_charge_e": 0.13, "atoms'_Hirshfeld_moments_muB": [0.0, 0.0, 0.0], "moment_of_the_cell_muB": 0.0, "work_function_eV": 4.57, "binding_within_the_cluster_lifted_off_and_frozen_eV": 3.63, "binding_of_that_frozen_cluster_to_the_slab_eV": 7.94, "distance_to_its_periodic_image_ang": 8.3, "atoms_from_its_middle_ang": ["Cu 0.00 1.44 0.00", "Cu 1.25 -0.72 0.00", "Cu -1.25 -0.72 0.00"], "nearest_slab_atoms_ang": ["Ru -1.39 0.80 -1.99", "Ru 0.00 -1.60 -1.99", "Ru 1.39 0.80 -1.99", "Ru -2.72 -1.57 -1.97", "Ru 0.00 3.14 -1.96", "Ru 2.72 -1.57 -1.96"]}, "heaped": {"shape": "planar", "raised_atoms": 1, "distances_between_neighbours_ang": [2.31, 2.31, 2.54], "each_atom's_nearest_in_the_slab_ang": ["Ru 2.50, Ru 2.56, Ru 2.56", "Ru 4.01", "Ru 2.50, Ru 2.56, Ru 2.56"], "heights_over_the_clean_slab's_highest_atom_but_H_ang": [1.99, 3.92, 1.99], "largest_move_of_a_slab_atom_but_H_ang": 0.04, "bader_charge_e": 0.09, "atoms'_Hirshfeld_moments_muB": [0.0, 0.0, 0.0], "moment_of_the_cell_muB": 0.0, "work_function_eV": 4.54, "binding_within_the_cluster_lifted_off_and_frozen_eV": 3.93, "binding_of_that_frozen_cluster_to_the_slab_eV": 5.94, "distance_to_its_periodic_image_ang": 8.2, "atoms_from_its_middle_ang": ["Cu -1.27 0.00 -0.64", "Cu 0.00 -0.01 1.28", "Cu 1.27 0.00 -0.64"], "nearest_slab_atoms_ang": ["Ru 0.00 -0.79 -2.65", "Ru 2.71 -0.76 -2.62", "Ru -1.36 1.63 -2.62", "Ru 1.35 1.63 -2.62", "Ru -2.72 -0.75 -2.62"]}}, "lone_adatom": {"binding_against_the_free_atom_eV": {"r²SCAN+rVV10": 3.64, "RPBE": 2.79, "PBEsol": 3.62}, "in_r²SCAN+rVV10": {"each_atom's_nearest_in_the_slab_ang": ["Ru 2.50, Ru 2.50, Ru 2.50"], "heights_over_the_clean_slab's_highest_atom_but_H_ang": [1.93], "largest_move_of_a_slab_atom_but_H_ang": 0.04, "bader_charge_e": 0.07, "atoms'_Hirshfeld_moments_muB": [0.0], "moment_of_the_cell_muB": 0.0, "work_function_eV": 4.82}}, "free_atom's_unpaired_electrons": {"r²SCAN+rVV10": 1.0, "RPBE": 1.0, "PBEsol": 1.0}, "bulk_metal_cohesive_energy_eV": {"r²SCAN+rVV10": 4.14, "RPBE": 3.04, "PBEsol": 4.08}, "clean_slab_in_r²SCAN+rVV10": {"work_function_eV": 5.15}, "other_runs": "Those of the lone adatom, the clean slab and the other references are in this pair's record of two atoms, and each smaller cluster's in its own.", "notes_on_the_results": {"doubts": ["The program questioned the state or energy of the lone adatom in r²SCAN+rVV10 (unconfirmed_nonmagnetic_state) and the heaped cluster in r²SCAN+rVV10 (unconfirmed_nonmagnetic_state)."]}, "run_times": ["search for a cluster's structures on the learned potential PET-MAD-S v1.6.0 (67 atoms): 244 s on 8 vCPUs (Intel Xeon).", "search for a cluster's structures on the learned potential PET-OMat-S v1.0.0 (67 atoms): 186 s on 8 vCPUs (AMD EPYC).", "r²SCAN+rVV10 points of a first look at a cluster (first steps chosen on PET-MAD-S v1.6.0, corrected to them), in the DFT code, 3 runs (67 atoms): 61 to 85 s each on 8 vCPUs (AMD EPYC).", "r²SCAN+rVV10 points of a first look at a cluster (first steps chosen on PET-OMat-S v1.0.0, corrected to them), in the DFT code, 6 runs (67 atoms): 63 to 79 s each on 8 vCPUs (AMD EPYC).", "r²SCAN+rVV10 points that relax a cluster, with the search for lower states (first steps chosen on PET-MAD-S v1.6.0, corrected to them), in the DFT code (67 atoms): 823 s on 16 vCPUs (AMD EPYC).", "r²SCAN+rVV10 points that relax a cluster, with the search for lower states (first steps chosen on PET-OMat-S v1.0.0, corrected to them), in the DFT code, 2 runs (67 atoms): 945 to 1,141 s each on 16 vCPUs (AMD EPYC).", "RPBE points that relax a cluster, with the search for lower states (first steps chosen on PET-MAD-S v1.6.0, corrected to them), in the DFT code (67 atoms): 195 s on 16 vCPUs (AMD EPYC).", "PBEsol points that relax a cluster, with the search for lower states (first steps chosen on PET-MAD-S v1.6.0, corrected to them), in the DFT code (67 atoms): 205 s on 16 vCPUs (AMD EPYC).", "r²SCAN+rVV10 single points of a cluster lifted off its slab, with the search for lower states, in the DFT code, 2 runs (3 atoms): 33 to 117 s each on 8 vCPUs (AMD EPYC).", "RPBE points that relax a cluster, with the search for lower states (first steps chosen on PET-OMat-S v1.0.0, corrected to them), in the DFT code (67 atoms): 215 s on 16 vCPUs (AMD EPYC).", "PBEsol points that relax a cluster, with the search for lower states (first steps chosen on PET-OMat-S v1.0.0, corrected to them), in the DFT code (67 atoms): 195 s on 16 vCPUs (AMD EPYC)."]}